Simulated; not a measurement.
{"material": "R3m NiS(11-20) on I-43m Li₃NbO₄(110)", "family": "metals on semiconductors and insulators", "design": {"substrate": "Li3NbO4", "film": "NiS", "fit": 1}, "method": "One abrupt interface between two stoichiometric slabs in vacuum, at 0 K, with the film strained to the substrate. Indices are on the axes of each space group's standard setting. Each crystal was relaxed beforehand in r²SCAN+rVV10 in VASP. The learned potential PET-MAD ranked its faces and endings, and with D3 chose the arrangement, and but for magnetic metals and some other magnets set the film's thinning and inner displacements and each slab's far face, which DFT holds as they are. r²SCAN+rVV10 in our DFT code (PAW, 480 eV, dipole correction) relaxed up to 6 Å on each side of the interface, and the same atoms of each slab alone, for up to three pairs of endings. The values are those of the pair with the highest work of separation less the cost of its two cuts, which is the potential's less what the bare slabs gain in DFT. Band edges are those of the unstrained bulk crystals in HSE06, plus any spin–orbit shift from r²SCAN in VASP, lined up by the atoms' potentials in each slab's middle, and followed to the interface along any field there.", "check_against_measurements": {"summary": "The barriers were compared with published measurements on 249 pairs, whatever face was measured and with a pair's two barriers related by its measured gap, and were 0.45 eV off for electrons and 0.53 for holes (root mean square), with the largest misses on wide gaps. Their differences between two substrates under one metal beat predicting none, though for electrons only narrowly without the gaps of over 5 eV, but those between two metals on one substrate didn't: they were 0.44 eV off against 0.38, though 70% of those measured at 0.2 eV or more had the right sign. The works were compared with those of 62 pairs, mostly from liquid drops on ceramics or glass and then raised by 28% (the median by which the solid metals' calculated surface energies exceed their liquids' measured surface tensions), and were 0.76 J/m² too high on average, most of all on nitrides, SiC and diamond, and their differences were worse than predicting none (1.04 against 0.54 J/m²). The dipole is unchecked. Where two metals' barriers were calculated to differ by 0.65 eV or more, the measured difference was typically a third of that, so a ranking of metals is the calculation's, and may not hold in real contacts. The 25 electron barriers that were calculated at 0.6 eV or less, with 1.5 eV or more for holes, were 0.5 eV too low on average. About a fifth of the library was added after this comparison: most of its magnets, ordered alloys and semimetals, every crystal of over 24 atoms, and those with Pr, Nd or a noble gas. Eleven electron barriers with those metals, seven of them Cr's, were then 0.77 eV off, or 0.43 without Cr on BN, which was 2.2 eV too low. Three more were stopped unfinished.", "properties": {"electron barrier": {"bar": "missed, with an error in a change of substrate of 0.63 eV, against a bar of 0.40 and 1.31 for predicting no change", "least_change_taken_as_resolved": "0.65 eV"}, "hole barrier": {"bar": "missed, with an error in a change of substrate of 0.80 eV, against a bar of 0.40 and 1.71 for predicting no change", "least_change_taken_as_resolved": "0.8 eV"}}, "failed": {"a barrier's change between two metals on one substrate": "an error of 0.44 eV, against a bar of 0.40 and 0.38 for predicting no change", "work of separation": "an error in a change of 1.04 J/m², against a bar of 0.45 and 0.54 for predicting no change"}}, "known_limit": "Against measurements of liquid metals on crystals with a gap, this method's works of separation did worse than predicting no change. They are those of ideal, clean faces, and can be many times the measured ones, above all on diamond, SiC and nitrides.", "warnings": ["Only those faces of Li₃NbO₄ that have small cells were tried, so it may have one of lower energy.", "Nothing tests how far the two crystals would react in time, or whether this interface could be grown. Other faces, endings or oxygen contents can give very different values."], "caution": "Some of these results are doubtful; see the notes after them.", "substrate": {"formula": "Li3NbO4", "space_group": "I-43m", "lattice_lengths_A": [8.359, 8.359, 8.359], "face": "(110)", "cells_in_the_ending": 1, "outer_planes_before_relaxing": "Li₂O₂, Li₃NbO₃ at 1.5 Å, O at 1.7 Å (the cut goes through a plane of Li₄O₄, and leaves it partly filled, with Li₂O₂)", "on_the_relaxed_bare_face": "each element's outermost atom lies at a depth of 0.0 Å for O, 0.1 Å for Li and 1.1 Å for Nb", "hse06_gap_eV": 5.48, "r2scan_rvv10_gap_without_spin_orbit_coupling_eV": 4.44, "spin_orbit_coupling_included": true, "bare_ionisation_energy_eV": 7.27, "bare_electron_affinity_eV": 1.78}, "film": {"formula": "NiS", "space_group": "R3m", "lattice_lengths_A": [9.471, 9.471, 3.118], "face": "(11-20)", "cells_in_the_ending": 1, "outer_planes_before_relaxing": "NiS, Ni at 1.2 Å, S at 1.6 Å", "on_the_relaxed_bare_face": "each element's outermost atom lies at a depth of 0.0 Å for S and 0.8 Å for Ni", "note": "The lattice lengths are the unstrained crystal's, and the bare levels the strained film's.", "bare_work_function_eV": 5.38}, "fit": "6 cells of NiS(11-20) on 2 of Li₃NbO₄(110), with [1-105] along [1-1-1], in 98.8 Å² and 300 atoms; the film is strained by +0.9% and −4.3% in the plane and +1.6% along its normal", "values": {"electron_barrier_eV": 2.25, "hole_barrier_eV": 3.23, "work_of_separation_J_per_m2": 0.65, "shortest_distance_across_A": 1.9, "interface_dipole_eV": 1.35}, "standard_errors": {}, "definitions": {"electron_barrier_eV": "The substrate's conduction edge less the Fermi level.", "hole_barrier_eV": "The Fermi level less the substrate's valence edge.", "work_of_separation_J_per_m2": "The energy to part the interface into two relaxed slabs, with the film still strained.", "shortest_distance_across_A": "The shortest distance between an atom of the substrate and one of the film.", "interface_dipole_eV": "How far joining raises the film's levels against the substrate's, from where a common vacuum level puts them."}, "search": ["the learned potential PET-MAD, with D3's dispersion, relaxed 96 placings of 6 pairs of endings, and has a work of separation of 0.63 J/m² for this one", "Li₃NbO₄ ends, before relaxing and in one cell of its face, in Li₂O₂, Li₃NbO₃ at 1.5 Å, O at 1.7 Å (the cut goes through a plane of Li₄O₄, and leaves it partly filled, with Li₂O₂)", "NiS ends, before relaxing and in one cell of its face, in NiS, Ni at 1.2 Å, S at 1.6 Å"], "other_endings": ["in the same DFT with Li₃NbO₄ ending in Li₂O₂, Li₃NbO₃ at 1.4 Å, O at 1.5 Å, Li₂Nb₂O₄ at 2.9 Å (the cut goes through a plane of Li₄O₄, and leaves it partly filled, with Li₂O₂) and NiS ending in S, Ni at 0.3 Å, NiS at 1.6 Å, Ni at 2.8 Å, which ranks 0.04 J/m² behind: electron barrier 2.67 eV, hole barrier 2.81 eV, dipole +0.90 eV and work of separation 0.46 J/m², with a bare ionisation energy of 7.25 eV for Li₃NbO₄, a bare work function of 5.33 eV for NiS and Ni–O nearest across (its joined cell's furthest atom, of Li, moved 0.43 Å)", "in the same DFT with NiS ending in S, Ni at 0.3 Å, NiS at 1.6 Å, Ni at 2.8 Å, which ranks 0.12 J/m² behind: electron barrier 2.68 eV, hole barrier 2.80 eV, dipole +0.87 eV and work of separation 0.50 J/m², with a bare work function of 5.33 eV for NiS and Ni–O nearest across (its joined cell's furthest atom, of Li, moved 0.49 Å)"], "bonding": "shortest distance across 1.90 Å (Ni–O, the film's atom first); contacts within 1.17 times their covalent radii and 0.7 Å of both atoms' shortest: Ni–O 3.0 per nm² at 1.90–1.98 Å, S–Li 4.0 per nm² at 2.36–2.63 Å, Ni–Li 2.0 per nm² at 2.56–2.83 Å", "structure": {"cell_A": [[7.239, 0.0, 0.0], [2.413, 13.651, 0.0], [0.0, 0.0, 46.08]], "symbols": "Li O O Li Nb Li Li O Li O O O Li Li Nb Nb O O O O O O O Li O Li Li Nb Li Li O O O O Li Li Nb Li Li O Li O O O Li Li Nb Nb O O O O O O O Li O Li Li Nb Li Li O O O O Li Li Nb Li Li O Li O O O Li Li Nb Nb O O O O O O O Li O Li Li Nb Li O O Li Li O O Li Nb Li Li O Li O O O Li Li Nb Nb O O O O O O O Li O Li Li Nb Li Li O O O O Li Li Nb Li Li O Li O O O Li Li Nb Nb O O O O O O O Li O Li Li Nb Li Li O O O O Li Li Nb Li Li O Li O O O Li Li Nb Nb O O O O O O O Li O Li Li Nb Li O O Li Ni S S Ni Ni S Ni S S Ni Ni S Ni S S Ni Ni S Ni S S Ni Ni S Ni S S Ni Ni S Ni S S Ni Ni S Ni S S Ni Ni S Ni S S Ni Ni S Ni S S Ni Ni S Ni S S Ni Ni S Ni S S Ni Ni S Ni S S Ni Ni S Ni S S Ni Ni S Ni S S Ni Ni S Ni S S Ni Ni S Ni S S Ni Ni S Ni S S Ni Ni S Ni S S Ni Ni S", "substrate_atoms": 192, "positions_from_the_learned_potential_A": [[6.67, 1.46, 7.08], [3.22, 6.82, 6.93], [5.43, 4.89, 6.98], [4.47, 3.32, 7.19], [4.21, 5.74, 8.03], [4.39, 0.56, 8.33], [6.7, 4.41, 8.35], [3.16, 4.17, 8.32], [1.98, 2.72, 8.65], [5.57, 2.39, 8.33], [7.87, 5.96, 8.49], [0.61, 0.81, 8.43], [1.82, 4.97, 9.76], [4.12, 3.28, 9.86], [4.49, 13.63, 9.78], [6.59, 1.89, 9.84], [8.04, 13.61, 9.78], [5.43, 5.27, 9.8], [7.81, 3.33, 9.78], [3.0, 1.63, 9.8], [0.53, 0.8, 11.16], [7.77, 6.03, 11.26], [5.48, 2.51, 11.21], [1.91, 2.68, 11.26], [3.08, 4.33, 11.26], [6.74, 4.29, 11.42], [4.15, 0.91, 11.43], [4.14, 5.86, 11.46], [1.68, 5.17, 12.66], [4.31, 3.31, 12.66], [5.39, 5.16, 12.68], [3.07, 6.81, 12.68], [0.66, 3.39, 12.83], [2.98, 1.75, 12.83], [6.73, 6.72, 12.84], [6.51, 1.76, 12.84], [1.73, 2.45, 14.04], [6.58, 4.34, 14.09], [4.31, 0.83, 14.09], [0.66, 0.93, 14.25], [4.31, 6.1, 14.28], [7.9, 5.92, 14.28], [5.36, 2.59, 14.28], [2.96, 4.19, 14.36], [6.58, 1.55, 15.71], [6.51, 6.72, 15.71], [4.45, 3.41, 15.71], [1.73, 5.34, 15.71], [0.76, 3.41, 15.71], [2.96, 1.86, 15.71], [2.98, 6.74, 15.71], [5.36, 5.06, 15.71], [2.96, 4.19, 17.05], [5.36, 2.59, 17.13], [7.9, 5.92, 17.13], [4.31, 6.1, 17.14], [0.66, 0.93, 17.16], [4.31, 0.83, 17.32], [6.58, 4.34, 17.32], [1.73, 2.45, 17.37], [6.51, 1.76, 18.57], [6.73, 6.72, 18.57], [2.98, 1.75, 18.59], [0.66, 3.39, 18.59], [3.07, 6.81, 18.74], [5.39, 5.16, 18.74], [4.31, 3.31, 18.75], [1.68, 5.17, 18.75], [4.13, 5.86, 19.95], [4.17, 0.95, 19.94], [6.73, 4.29, 19.97], [3.07, 4.32, 20.12], [1.93, 2.7, 20.14], [5.5, 2.5, 20.19], [7.73, 6.04, 20.17], [0.55, 0.78, 20.23], [1.78, 4.97, 21.63], [4.13, 3.29, 21.51], [6.84, 6.8, 21.66], [6.63, 1.92, 21.57], [8.1, 13.62, 21.68], [5.37, 5.23, 21.61], [0.62, 3.34, 21.61], [3.06, 1.65, 21.56], [0.72, 0.85, 22.9], [7.8, 5.93, 22.93], [5.65, 2.4, 23.09], [1.99, 2.64, 22.8], [3.14, 4.11, 23.02], [6.7, 4.37, 23.13], [4.45, 0.64, 23.18], [4.14, 5.67, 23.33], [4.45, 3.21, 24.32], [5.35, 4.85, 24.39], [2.96, 6.6, 24.5], [7.07, 1.62, 24.38], [4.26, 8.28, 7.08], [8.04, 13.64, 6.93], [3.02, 11.71, 6.98], [2.06, 10.15, 7.19], [9.04, 12.57, 8.03], [1.98, 7.38, 8.33], [4.28, 11.23, 8.35], [7.99, 11.0, 8.32], [6.8, 9.55, 8.65], [3.15, 9.22, 8.33], [5.45, 12.78, 8.49], [5.44, 7.64, 8.43], [6.65, 11.8, 9.76], [8.94, 10.11, 9.86], [6.9, 6.81, 9.78], [4.18, 8.71, 9.84], [3.21, 6.78, 9.78], [3.01, 12.1, 9.8], [5.4, 10.15, 9.78], [7.82, 8.46, 9.8], [5.36, 7.62, 11.16], [5.35, 12.85, 11.26], [3.06, 9.33, 11.21], [6.74, 9.51, 11.26], [7.9, 11.16, 11.26], [4.33, 11.11, 11.42], [1.73, 7.73, 11.43], [8.97, 12.69, 11.46], [6.51, 12.0, 12.66], [1.9, 10.13, 12.66], [2.98, 11.99, 12.68], [7.9, 13.63, 12.68], [5.48, 10.22, 12.83], [7.81, 8.58, 12.83], [4.31, 13.54, 12.84], [4.09, 8.58, 12.84], [6.56, 9.28, 14.04], [4.17, 11.17, 14.09], [1.9, 7.66, 14.09], [5.48, 7.75, 14.25], [9.14, 12.93, 14.28], [5.48, 12.74, 14.28], [2.95, 9.42, 14.28], [7.79, 11.02, 14.36], [4.17, 8.37, 15.71], [4.09, 13.55, 15.71], [2.04, 10.24, 15.71], [6.56, 12.16, 15.71], [5.59, 10.24, 15.71], [7.79, 8.68, 15.71], [7.81, 13.56, 15.71], [2.95, 11.88, 15.71], [7.79, 11.02, 17.05], [2.95, 9.42, 17.13], [5.48, 12.74, 17.13], [9.14, 12.93, 17.14], [5.48, 7.75, 17.16], [1.9, 7.66, 17.32], [4.17, 11.17, 17.32], [6.56, 9.28, 17.37], [4.09, 8.58, 18.57], [4.31, 13.54, 18.57], [7.81, 8.58, 18.59], [5.48, 10.22, 18.59], [7.9, 13.63, 18.74], [2.98, 11.99, 18.74], [1.9, 10.13, 18.75], [6.51, 12.0, 18.75], [8.99, 12.7, 19.94], [1.73, 7.71, 20.0], [4.32, 11.08, 20.01], [7.93, 11.17, 20.19], [6.72, 9.49, 20.19], [3.06, 9.32, 20.23], [5.39, 12.84, 20.13], [5.32, 7.62, 20.28], [6.69, 11.81, 21.65], [8.94, 10.06, 21.58], [2.16, 0.01, 21.61], [4.13, 8.69, 21.64], [3.14, 6.75, 21.62], [3.08, 12.11, 21.63], [5.38, 10.13, 21.74], [7.75, 8.46, 21.69], [5.29, 7.54, 23.0], [5.56, 12.82, 22.9], [3.01, 9.16, 23.08], [6.82, 9.61, 22.91], [8.07, 11.1, 23.06], [4.44, 11.27, 23.1], [1.86, 7.39, 23.1], [9.14, 12.63, 23.28], [2.06, 10.2, 24.34], [3.17, 11.9, 24.43], [5.94, 0.1, 24.54], [4.03, 8.21, 24.45], [6.58, 7.67, 38.51], [6.57, 5.65, 39.15], [6.62, 9.68, 37.55], [3.71, 7.34, 37.16], [7.27, 8.19, 35.86], [5.51, 6.9, 35.84], [3.64, 7.33, 34.62], [6.69, 9.59, 34.25], [6.08, 6.18, 32.69], [6.24, 8.5, 32.33], [4.65, 7.03, 31.08], [6.09, 10.36, 31.06], [6.29, 8.43, 29.88], [6.02, 6.17, 29.49], [6.82, 9.12, 27.89], [3.59, 8.06, 27.52], [7.23, 7.31, 26.9], [5.16, 7.18, 26.35], [3.36, 3.12, 38.51], [3.35, 1.1, 39.15], [3.41, 5.13, 37.55], [0.5, 2.79, 37.16], [4.06, 3.64, 35.86], [2.29, 2.35, 35.84], [7.66, 2.78, 34.62], [3.47, 5.04, 34.25], [2.87, 1.63, 32.69], [3.02, 3.95, 32.33], [1.42, 2.52, 31.02], [2.89, 5.76, 31.04], [3.03, 3.9, 29.7], [2.72, 1.6, 29.43], [3.63, 4.58, 27.59], [7.28, 3.57, 27.38], [3.6, 2.6, 26.82], [1.48, 2.36, 26.28], [5.37, 0.84, 38.51], [7.78, 12.48, 39.15], [5.42, 2.85, 37.55], [2.51, 0.52, 37.16], [6.07, 1.37, 35.86], [4.3, 0.07, 35.84], [2.43, 0.51, 34.62], [5.48, 2.76, 34.25], [7.29, 13.0, 32.69], [5.03, 1.68, 32.33], [3.45, 0.22, 31.07], [4.87, 3.5, 31.02], [4.99, 1.65, 29.79], [7.25, 13.09, 29.44], [5.59, 2.29, 27.74], [2.06, 0.53, 27.42], [5.75, 0.68, 26.37], [3.64, 0.62, 25.85], [4.57, 9.95, 38.51], [4.56, 7.93, 39.15], [4.61, 11.95, 37.55], [1.7, 9.62, 37.16], [5.26, 10.47, 35.86], [3.49, 9.17, 35.84], [8.87, 9.61, 34.62], [4.67, 11.87, 34.25], [4.07, 8.45, 32.69], [4.23, 10.78, 32.33], [2.66, 9.32, 31.08], [4.05, 12.65, 31.12], [4.21, 10.83, 29.85], [4.12, 8.59, 29.53], [4.83, 11.89, 28.03], [8.81, 9.76, 27.42], [5.56, 10.41, 26.65], [3.46, 9.79, 26.27], [1.35, 5.4, 38.51], [1.34, 3.38, 39.15], [1.39, 7.4, 37.55], [5.72, 5.07, 37.16], [2.05, 5.92, 35.86], [7.52, 4.62, 35.84], [5.65, 5.06, 34.62], [1.46, 7.32, 34.25], [0.86, 3.9, 32.69], [8.25, 6.23, 32.33], [6.69, 4.74, 31.07], [8.12, 8.06, 31.1], [8.28, 6.2, 29.84], [0.82, 4.0, 29.38], [1.8, 7.09, 28.0], [5.65, 5.39, 27.39], [2.48, 6.03, 26.32], [7.62, 5.26, 26.13], [2.56, 12.22, 38.51], [2.55, 10.2, 39.15], [0.19, 0.58, 37.55], [6.93, 11.89, 37.16], [3.25, 12.74, 35.86], [8.72, 11.45, 35.84], [6.86, 11.88, 34.62], [0.25, 0.49, 34.25], [2.06, 10.73, 32.69], [9.46, 13.05, 32.33], [7.87, 11.59, 31.05], [6.88, 1.23, 30.98], [9.45, 12.98, 29.75], [2.0, 10.73, 29.44], [2.48, 13.42, 27.5], [6.66, 12.67, 27.36], [3.64, 11.97, 26.31], [7.57, 11.09, 26.15]], "relaxed_positions_A": [[6.67, 1.46, 7.08], [3.22, 6.82, 6.93], [5.43, 4.89, 6.98], [4.47, 3.32, 7.19], [4.21, 5.74, 8.03], [4.39, 0.56, 8.33], [6.7, 4.41, 8.35], [3.16, 4.17, 8.32], [1.98, 2.72, 8.65], [5.57, 2.39, 8.33], [7.87, 5.96, 8.49], [0.61, 0.81, 8.43], [1.82, 4.97, 9.76], [4.12, 3.28, 9.86], [4.49, 13.63, 9.78], [6.59, 1.89, 9.84], [8.04, 13.61, 9.78], [5.43, 5.27, 9.8], [7.81, 3.33, 9.78], [3.0, 1.63, 9.8], [0.53, 0.8, 11.16], [7.77, 6.03, 11.26], [5.48, 2.51, 11.21], [1.91, 2.68, 11.26], [3.08, 4.33, 11.26], [6.74, 4.29, 11.42], [4.15, 0.91, 11.43], [4.14, 5.86, 11.46], [1.68, 5.17, 12.66], [4.31, 3.31, 12.66], [5.39, 5.16, 12.68], [3.07, 6.81, 12.68], [0.66, 3.39, 12.83], [2.98, 1.75, 12.83], [6.73, 6.72, 12.84], [6.51, 1.76, 12.84], [1.73, 2.45, 14.04], [6.58, 4.34, 14.09], [4.31, 0.83, 14.09], [0.66, 0.93, 14.25], [4.31, 6.1, 14.28], [7.9, 5.92, 14.28], [5.36, 2.59, 14.28], [2.96, 4.19, 14.36], [6.58, 1.55, 15.71], [6.51, 6.72, 15.71], [4.45, 3.41, 15.71], [1.73, 5.34, 15.71], [0.76, 3.41, 15.71], [2.96, 1.86, 15.71], [2.98, 6.74, 15.71], [5.36, 5.06, 15.71], [2.96, 4.19, 17.05], [5.36, 2.59, 17.13], [7.9, 5.92, 17.13], [4.31, 6.1, 17.14], [0.66, 0.93, 17.16], [4.31, 0.83, 17.32], [6.58, 4.34, 17.32], [1.73, 2.45, 17.37], [6.51, 1.76, 18.57], [6.73, 6.72, 18.57], [2.98, 1.75, 18.59], [0.66, 3.39, 18.59], [3.07, 6.81, 18.74], [5.39, 5.16, 18.74], [4.31, 3.31, 18.75], [1.68, 5.17, 18.75], [4.13, 5.86, 19.95], [4.16, 0.95, 19.96], [6.72, 4.28, 20.01], [3.07, 4.32, 20.13], [1.92, 2.7, 20.15], [5.5, 2.49, 20.22], [7.73, 6.04, 20.17], [0.55, 0.78, 20.25], [1.78, 4.97, 21.64], [4.13, 3.29, 21.53], [6.84, 6.79, 21.66], [6.62, 1.9, 21.6], [8.09, 13.6, 21.69], [5.38, 5.23, 21.6], [0.6, 3.32, 21.64], [3.04, 1.65, 21.57], [0.71, 0.82, 22.92], [7.81, 5.93, 22.94], [5.64, 2.37, 23.14], [1.99, 2.65, 22.84], [3.15, 4.12, 23.05], [6.74, 4.36, 23.19], [4.44, 0.6, 23.26], [4.15, 5.68, 23.35], [4.46, 3.24, 24.36], [5.36, 4.87, 24.4], [3.0, 6.61, 24.54], [7.09, 1.57, 24.43], [4.26, 8.28, 7.08], [8.04, 13.64, 6.93], [3.02, 11.71, 6.98], [2.06, 10.15, 7.19], [9.04, 12.57, 8.03], [1.98, 7.38, 8.33], [4.28, 11.23, 8.35], [7.99, 11.0, 8.32], [6.8, 9.55, 8.65], [3.15, 9.22, 8.33], [5.45, 12.78, 8.49], [5.44, 7.64, 8.43], [6.65, 11.8, 9.76], [8.94, 10.11, 9.86], [6.9, 6.81, 9.78], [4.18, 8.71, 9.84], [3.21, 6.78, 9.78], [3.01, 12.1, 9.8], [5.4, 10.15, 9.78], [7.82, 8.46, 9.8], [5.36, 7.62, 11.16], [5.35, 12.85, 11.26], [3.06, 9.33, 11.21], [6.74, 9.51, 11.26], [7.9, 11.16, 11.26], [4.33, 11.11, 11.42], [1.73, 7.73, 11.43], [8.97, 12.69, 11.46], [6.51, 12.0, 12.66], [1.9, 10.13, 12.66], [2.98, 11.99, 12.68], [7.9, 13.63, 12.68], [5.48, 10.22, 12.83], [7.81, 8.58, 12.83], [4.31, 13.54, 12.84], [4.09, 8.58, 12.84], [6.56, 9.28, 14.04], [4.17, 11.17, 14.09], [1.9, 7.66, 14.09], [5.48, 7.75, 14.25], [9.14, 12.93, 14.28], [5.48, 12.74, 14.28], [2.95, 9.42, 14.28], [7.79, 11.02, 14.36], [4.17, 8.37, 15.71], [4.09, 13.55, 15.71], [2.04, 10.24, 15.71], [6.56, 12.16, 15.71], [5.59, 10.24, 15.71], [7.79, 8.68, 15.71], [7.81, 13.56, 15.71], [2.95, 11.88, 15.71], [7.79, 11.02, 17.05], [2.95, 9.42, 17.13], [5.48, 12.74, 17.13], [9.14, 12.93, 17.14], [5.48, 7.75, 17.16], [1.9, 7.66, 17.32], [4.17, 11.17, 17.32], [6.56, 9.28, 17.37], [4.09, 8.58, 18.57], [4.31, 13.54, 18.57], [7.81, 8.58, 18.59], [5.48, 10.22, 18.59], [7.9, 13.63, 18.74], [2.98, 11.99, 18.74], [1.9, 10.13, 18.75], [6.51, 12.0, 18.75], [8.99, 12.7, 19.95], [1.73, 7.71, 20.01], [4.32, 11.09, 20.04], [7.93, 11.17, 20.18], [6.72, 9.49, 20.19], [3.06, 9.32, 20.23], [5.39, 12.85, 20.13], [5.33, 7.62, 20.27], [6.7, 11.82, 21.65], [8.94, 10.05, 21.56], [2.15, -0.0, 21.62], [4.15, 8.68, 21.63], [3.15, 6.75, 21.62], [3.09, 12.1, 21.62], [5.39, 10.12, 21.73], [7.75, 8.45, 21.68], [5.3, 7.54, 22.98], [5.55, 12.81, 22.91], [3.03, 9.15, 23.07], [6.81, 9.59, 22.91], [8.08, 11.09, 23.03], [4.47, 11.24, 23.15], [1.87, 7.39, 23.1], [9.15, 12.61, 23.28], [2.04, 10.17, 24.28], [3.15, 11.82, 24.44], [5.93, 0.03, 24.58], [4.0, 8.25, 24.47], [6.59, 7.71, 38.57], [6.58, 5.7, 39.2], [6.64, 9.72, 37.6], [3.73, 7.39, 37.21], [7.29, 8.24, 35.92], [5.52, 6.94, 35.9], [3.65, 7.38, 34.67], [6.7, 9.63, 34.31], [6.1, 6.22, 32.74], [6.25, 8.55, 32.38], [4.68, 7.07, 31.15], [6.11, 10.4, 31.14], [6.32, 8.52, 29.94], [6.07, 6.27, 29.51], [7.02, 9.21, 27.96], [3.69, 8.05, 27.59], [7.38, 7.31, 27.0], [5.36, 7.52, 26.29], [3.38, 3.16, 38.57], [3.37, 1.15, 39.2], [3.42, 5.17, 37.6], [0.51, 2.84, 37.21], [4.07, 3.69, 35.92], [2.3, 2.39, 35.9], [7.67, 2.83, 34.67], [3.48, 5.08, 34.31], [2.88, 1.67, 32.74], [3.03, 4.0, 32.38], [1.44, 2.56, 31.08], [2.92, 5.78, 31.09], [3.05, 3.93, 29.76], [2.72, 1.64, 29.47], [3.72, 4.6, 27.55], [7.22, 3.59, 27.48], [3.54, 2.55, 26.95], [1.41, 2.28, 26.41], [5.39, 0.89, 38.57], [7.79, 12.52, 39.2], [5.43, 2.9, 37.6], [2.52, 0.56, 37.21], [6.08, 1.41, 35.92], [4.31, 0.12, 35.9], [2.45, 0.55, 34.67], [5.49, 2.81, 34.31], [7.3, 13.05, 32.74], [5.05, 1.72, 32.38], [3.44, 0.27, 31.13], [4.89, 3.55, 31.04], [5.0, 1.67, 29.85], [7.22, 13.13, 29.51], [5.57, 2.23, 27.77], [1.92, 0.3, 27.44], [5.69, 0.64, 26.37], [3.56, 0.57, 25.98], [4.58, 9.99, 38.57], [4.57, 7.97, 39.2], [4.62, 12.0, 37.6], [1.71, 9.66, 37.21], [5.28, 10.51, 35.92], [3.51, 9.22, 35.9], [8.88, 9.65, 34.67], [4.69, 11.91, 34.31], [4.09, 8.5, 32.74], [4.24, 10.82, 32.38], [2.68, 9.35, 31.13], [4.06, 12.69, 31.13], [4.25, 10.83, 29.91], [4.14, 8.6, 29.59], [4.85, 11.7, 28.0], [8.5, 10.75, 27.44], [5.25, 9.83, 26.75], [2.95, 9.65, 26.4], [1.37, 5.44, 38.57], [1.36, 3.42, 39.2], [1.41, 7.45, 37.6], [5.74, 5.11, 37.21], [2.06, 5.96, 35.92], [7.53, 4.67, 35.9], [5.66, 5.1, 34.67], [1.47, 7.36, 34.31], [0.87, 3.95, 32.74], [8.26, 6.27, 32.38], [6.69, 4.8, 31.12], [8.15, 8.1, 31.13], [8.32, 6.21, 29.92], [0.81, 4.04, 29.44], [1.93, 6.98, 28.08], [5.69, 5.6, 27.44], [2.43, 5.98, 26.33], [7.6, 5.24, 26.19], [2.57, 12.26, 38.57], [2.56, 10.25, 39.2], [0.2, 0.62, 37.6], [6.94, 11.94, 37.21], [3.26, 12.79, 35.92], [8.74, 11.49, 35.9], [6.87, 11.93, 34.67], [0.26, 0.53, 34.31], [2.08, 10.77, 32.74], [9.47, 13.1, 32.38], [7.88, 11.63, 31.14], [6.9, 1.29, 31.04], [9.44, 13.05, 29.87], [2.02, 10.85, 29.54], [2.31, 13.15, 27.45], [6.73, 12.55, 27.44], [3.56, 11.74, 26.35], [6.95, 11.04, 25.86]], "largest_force_eV_per_A": 0.029}, "notes_on_the_results": {"warnings": ["Li₃NbO₄'s bare levels, and so the dipole, are those of its partly filled plane, and may be far from a real surface's. So may the line-up, where the crystals hardly bond.", "The joined cell has rearranged, moving an atom of S in NiS by 1.9 Å, and another search could end elsewhere.", "Alone, the slab of NiS has rearranged, moving an atom of S by 1.8 Å, much as in the joined cell. Its bare levels are that slab's, and the work is measured against it."]}, "run_times": ["structure search with the learned potential PET-MAD and D3 (300 atoms): 1,094 s on 16 vCPUs (AMD EPYC).", "r²SCAN+rVV10 potentials and edges of a bulk crystal in our DFT code (32 atoms): 9 s on 16 vCPUs (AMD EPYC).", "HSE06 band edges of a bulk crystal in our DFT code (32 atoms): 17 s on 60 vCPUs (AMD EPYC).", "r²SCAN+rVV10 relaxation of a slab in our DFT code, 7 runs (108 to 300 atoms): 102 to 1,248 s each on 16 vCPUs (Intel Xeon).", "r²SCAN+rVV10 single point of a slab in our DFT code, 3 runs (300 atoms): 570 to 775 s each on 60 vCPUs (Intel Xeon).", "r²SCAN+rVV10 single point of a slab in our DFT code, 4 runs (108 to 192 atoms): 210 to 359 s each on 16 vCPUs (Intel Xeon)."]}